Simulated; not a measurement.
{"property": "segregation of a dopant, solute or vacancy to a planar fault", "host": "W", "host_structure": "bcc", "fault": "coherent twin boundary on (1 1 2)", "guest": "interstitial He", "series": ["Interstitials at the coherent twin boundary on (1 1 2) in bcc W"], "definition": "A segregation energy is that of the cell with the guest at a site, less that with it at the reference, 6.8 Å from the fault's middle. A negative one means that the fault binds the guest. The crystal is mirrored across the boundary.", "method": "r²SCAN, with plane waves and PAW, in a fixed periodic cell of 168 sites, in which the faults lie 18 Å apart and the guest 9.0 Å from its images. The learned potential PET-MAD, which knows no charge, relaxed 20 starts, in the empty spheres near the fault and far from it. r²SCAN relaxed every atom from 5 starts, among them the potential's lowest forms, keeping each start's symmetry, with each grain's centre held sideways. The plane waves faded out smoothly about a cutoff of 330 eV, with Gaussian smearing of 0.2 eV, and energies are taken to zero width. It was relaxed on 4×4×1 k-points, and its energy is on 7×7×2. The DFT code's search for lower electronic states ran on each final structure, on the coarser mesh, and included magnetic ones. PBEsol and RPBE repeated the main sites as single points on r²SCAN's structures, at 330 and 330 eV. The structures were scaled by 0.995 for PBEsol and 1.009 for RPBE, which brings the pure host to that functional's own volume. There is no spin–orbit coupling, and no vibration or temperature. Neighbours are listed out to 3.35 Å, or to 1.22 times the nearest one's distance if that is more.", "known_errors": "These segregation energies haven't been checked against measurements. Wider or longer cells, or denser k-meshes, moved the energies of ten substitutional solutes in nonmagnetic elemental metals by 0.005 eV (5%) on average, and at most by 0.02. Larger cells weren't tried in compounds. A search with three times the starts and no symmetry changed one of 13 cases drawn at random, none of them an interstitial, by over 0.01 eV. That was Ni in TiN, by 0.06, which can leave its site in several directions. A metal's expansion is an estimate, corrected by the finer mesh's stress and a guessed stiffness, and can differ by 0.05 Å from its relaxed structure's.", "doubts": ["This cell is narrow for an interstitial's strain in a bcc metal, and no wider one was tried."], "segregation_energy_on_the_lowest_site_found_in_the_fault's_own_layers_eV": {"r2SCAN": -1.152, "PBEsol": -1.13, "RPBE": -1.148}, "agreement": "The methods agree on the sign. They span 0.022, or 2% of their mean size.", "sites": [{"height_ang": 0.45, "segregation_energy_eV": {"r2SCAN": -1.152, "PBEsol": -1.13, "RPBE": -1.148}, "r2SCAN": {"neighbours_ang": "1 W at 1.768, 1 W at 1.888, 1 W at 2.273, 1 W at 2.414, 1 W at 2.422, 1 W at 2.436, 1 W at 3.143, 1 W at 3.152, 1 W at 3.164, 1 W at 3.172", "bader_charge_e": -0.18, "segregation_on_the_coarser_mesh_eV": -1.175}}, {"height_ang": -3.54, "segregation_energy_eV": {"r2SCAN": -0.08}, "r2SCAN": {"neighbours_ang": "2 W at 1.891, 1 W at 1.945, 1 W at 1.962, 1 W at 2.813, 1 W at 2.844, 2 W at 2.892", "bader_charge_e": -0.22, "segregation_on_the_coarser_mesh_eV": -0.093}}, {"height_ang": -6.82, "role": "the reference", "stands_at_eV": 0.0, "r2SCAN": {"neighbours_ang": "1 W at 1.910, 1 W at 1.920, 2 W at 1.928, 1 W at 2.851, 2 W at 2.865, 1 W at 2.888", "bader_charge_e": -0.22}}], "relaxation_volume_at_the_reference_from_the_cell's_pressure_r2SCAN_ang3": 5.4, "clean_fault_r2SCAN": {"energy_mJ_per_m2": 827, "expansion_along_the_normal_ang": 0.09, "volume_for_each_site_ang3": 16.0}, "perfect_crystal_r2SCAN": {"space_group": "Im-3m (229)", "unstrained_cell_to_which_the_indices_refer": {"a_ang": 3.169, "b_ang": 3.169, "c_ang": 3.169, "alpha": 90.0, "beta": 90.0, "gamma": 90.0}, "bulk_modulus_at_fixed_shape_and_sites_GPa": 319}, "structures_r2SCAN": {"about": "The atoms are those nearest the guest, in Å from it, with z along the fault's normal.", "cell_ang": [[0.0, -8.963, 0.0], [8.233, 4.482, 0.0], [0.0, 0.0, 36.425]], "at_a_height_of_0.45_ang": ["He 0.000 0.000 0.000", "W 1.434 0.007 1.033", "W -1.619 0.006 0.971", "W 1.276 0.006 -1.881", "W -0.586 -2.293 -0.474", "W -0.585 2.302 -0.474", "W -1.546 0.006 -1.883", "W 0.352 -2.229 2.189", "W 0.351 2.240 2.189", "W 2.181 -2.245 -0.463", "W 2.181 2.256 -0.464", "W -0.562 0.006 3.484", "W 0.339 -2.233 -3.099", "W 0.339 2.244 -3.100", "W -2.398 -2.240 2.192", "W -2.398 2.251 2.192", "W -3.314 -2.233 -0.463", "W -3.313 2.244 -0.463", "W 4.045 0.006 0.923", "W 2.199 0.006 3.531", "W 3.994 0.006 -1.825", "W 3.104 -2.245 2.199", "W 3.104 2.257 2.199", "W -0.583 0.006 -4.409", "W -2.408 -2.237 -3.106", "W -2.408 2.249 -3.106", "W 1.243 4.487 0.929", "W -1.486 -4.476 0.934", "W -3.326 0.006 3.504", "W 2.164 0.006 -4.399"], "at_the_reference": ["He 0.000 0.000 0.000", "W 0.485 -0.599 1.748", "W -0.494 1.825 0.334", "W -1.485 -0.601 -1.071", "W 1.485 -0.598 -1.076", "W -0.461 -2.797 0.310", "W 2.290 1.692 0.310", "W -2.302 -0.556 1.615", "W 0.459 1.689 -2.298", "W 3.203 -0.557 1.607", "W 1.364 1.692 2.902", "W 2.286 -2.800 0.313", "W -1.383 1.687 2.906", "W -3.210 1.682 0.306", "W 0.455 -2.800 -2.297", "W -2.286 1.691 -2.293", "W -0.450 -0.557 -3.597", "W -1.389 -2.803 2.905", "W 1.370 -2.806 2.916", "W -3.211 -2.800 0.310", "W -0.459 -0.560 4.224", "W 0.452 3.943 1.617", "W 1.376 3.935 -0.999", "W 3.205 1.690 -2.300", "W -2.296 -2.803 -2.304", "W 2.301 -0.559 -3.604", "W 2.300 -0.556 4.217", "W -3.207 -0.558 -3.604"]}, "run_times": ["r²SCAN relaxation of the perfect crystal, in the DFT code (1 atoms): 11 s on 8 vCPUs (AMD EPYC).", "a search of a boundary's structures on the learned potential PET-MAD (28 atoms): 39 s on 16 vCPUs (Intel Xeon).", "r²SCAN relaxation of a fault, with single points of it and of the perfect crystal, in the DFT code (28 atoms): 978 s on 16 vCPUs (AMD EPYC).", "a search of a guest's sites and forms on the learned potential PET-MAD (168 atoms): 65 s on 16 vCPUs (AMD EPYC).", "r²SCAN runs of the wide cell without a guest, in the DFT code, 2 runs (168 atoms): 183 to 742 s each on 16 vCPUs (AMD EPYC, Intel Xeon 6975P-C).", "r²SCAN relaxation and single point of a guest at one site, in the DFT code, 5 runs (169 atoms): 84 to 163 s each on one H100.", "PBEsol search for the perfect crystal's volume, in the DFT code (1 atoms): 5 s on 8 vCPUs (AMD EPYC).", "PBEsol single points on r²SCAN's structures, in the DFT code, 2 runs (169 atoms): 37 to 38 s each on one H100.", "RPBE search for the perfect crystal's volume, in the DFT code (1 atoms): 5 s on 8 vCPUs (AMD EPYC).", "RPBE single points on r²SCAN's structures, in the DFT code, 2 runs (169 atoms): 43 to 56 s each on one H100."]}